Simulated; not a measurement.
{"formula": "BaHgP2O7", "space_group": "P-1", "property": "band gap", "method": {"name": "HSE06, without phonons or spin–orbit coupling, but for the values that name the coupling", "program": "dft", "known_error": "In our tests on 150 semiconductors to which it gave 1 to 4 eV, HSE06 missed the measured gap by 0.3 eV on average, and was up to about 1 eV too narrow in ionic ones."}, "notes": ["The change that spin–orbit coupling makes to the gap is from HSE06 made self-consistent with it.", "In our tests on 16 gaps under 4 eV, HSE06 with the coupling was 0.2 eV narrower than measured on average, and it can be 1 eV narrower in an ionic crystal.", "Coordinates of k are in the reciprocal axes of the conventional cell."], "structure": {"cell": {"a": 5.72, "b": 7.177, "c": 7.665, "alpha": 102.32, "beta": 91.25, "gamma": 91.9}, "sites": [["Ba", "2i", 0.2385, 0.2612, 0.4355], ["Hg", "2i", 0.2248, 0.1534, 0.9039], ["P", "2i", 0.2695, 0.7637, 0.2947], ["P", "2i", 0.2722, 0.6658, 0.8964], ["O", "2i", 0.0509, 0.8857, 0.3125], ["O", "2i", 0.08, 0.8053, 0.8767], ["O", "2i", 0.2357, 0.4719, 0.7772], ["O", "2i", 0.2603, 0.6288, 0.0976], ["O", "2i", 0.2702, 0.6352, 0.4268], ["O", "2i", 0.4869, 0.2396, 0.122], ["O", "2i", 0.4867, 0.8963, 0.3134]], "relaxed_in": "r²SCAN", "starting_structure": "a guess, made by putting other elements into another crystal's structure, and relaxing or resizing it with learned potentials"}, "values": {"band_gap_eV": 3.99, "gap_type": "indirect", "valence_top_at": "zone-boundary point k = (0, 0.5, 0)", "conduction_bottom_at": "Γ", "least_direct_gap_eV": 4.03, "least_direct_gap_at": "Γ", "band_gap_with_spin_orbit_eV": 3.93, "least_direct_gap_with_spin_orbit_eV": 3.97}, "ground_state": {"method": "r²SCAN", "program": "dft", "energy_above_hull_meV_per_atom": 0, "band_gap_eV": 2.83, "band_gap_with_spin_orbit_eV": 2.77, "magnetic_order": "none"}, "run_times": {"this_property": ["HSE06 single point with band energies (22 atoms, 36 k-points, bands at 6 k-points): 33 s on 16 vCPUs (Intel Xeon).", "HSE06 single point (22 atoms, 12 k-points): 25 s on 16 vCPUs (Intel Xeon).", "HSE06+SOC single point (22 atoms, 12 k-points): 1.9 min on 16 vCPUs (Intel Xeon).", "Together these used 45 vCPU-minutes."]}}